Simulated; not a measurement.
{"film": "amorphous In–Zn oxide (In:Zn = 1:3)", "defect": "one F in place of an O", "series": "F atoms in place of O in amorphous In–Zn oxide (In:Zn = 1:3), from site to site", "method": "Plane-wave PAW DFT in our DFT code, at the one k-point (¼, ¼, ¼) and at the film's own fixed lattice. r²SCAN found the structures, with the middle of a smooth cutoff at 330 eV in the searches and then at 540 eV. HSE06, DD-PBE0 and HISS are single points at those structures, at 510 eV. DD-PBE0 has 1/ε∞ = 0.252 of exact exchange, by the film's calculated ε∞, and HISS is a double range-separated hybrid. An even number of electrons was relaxed without spin, and then tested for a lower magnetic state in r²SCAN, but not in the hybrids. \"HSE06, relaxed\" is no single point, but has each structure converged again in HSE06. At each charge DFT relaxed starting structures about the site. Where a first round of those gave a form of the wanted sort, with an even number of electrons, a learned potential proposed more. The lowest form of that sort was taken, which needn't be the lowest in the cell. Where hops were searched, it then settled, step by step, into any lower minimum that it reaches with its charge kept, either over less than 0.2 eV or, if that minimum is no hop away, by a way no higher than its lowest hop. The film wasn't annealed about it. At +1 it's the ion F⁻ at the chosen O's site, or within 2.5 Å of it. At −1, r²SCAN searched for a form that traps two further electrons on metals, of which one lies within 4.2 Å of that site or of the ion. Where there is none, or the level (+1/−1) lies over the conduction edge, it's a shallow donor as far as this search shows, and any such trap is at most metastable. Its starts had the ion at or beside its site, so that form and level are for an ion that has had no time to diffuse away. Parting into a neutral vacancy and a distant ion is often lower, and is estimated apart, where both were calculated. That adds the vacancy's formation energy to that of the added ion that is its cell's lowest in r²SCAN, with no interaction or barrier. Charge 0 wasn't searched, since all three traps of one electron that we tested gave it to the band in a larger cell. A hop moves the defect by over 1.5 Å, or changes which anions are bonded to each other. It keeps its charge all the way, and in r²SCAN has a barrier back of at least 0.15 eV. Ways on which the charge leaves for a band weren't aimed at, and don't count. A move of under 2.5 Å counts only if the ion both loses a metal and gains one. Changing places with an O was hardly searched. A hop may only cross the void that it's in, and leaving that can take several times as much, so the lowest doesn't show how mobile it is. Its hops were aimed at places between the film's atoms. Most leave its own site vacant, though an O may move in. Those by way of a second vacancy, which may be far lower, weren't searched. A hop's barrier is r²SCAN's highest saddle over the start, with no zero-point energy or correction for images. Where it has several, those within 0.1 eV of that one were tested too, and some lower ones, as where its prefactor is large. Its rate adds the waiting time over any of them that lengthens the wait by a quarter or more in some method. An untested one may still be the slowest. A rate is along that one way, and counts no time in any minimum but the start. A hop's end may fall further. A single hop may be undone, so these aren't the activation energies of diffusion. Climbing-image nudged elastic bands (NEBs) ran towards the likeliest neighbouring minima. A saddle was sought at each hump, and any that converged was relaxed down both sides, until saddles, or NEBs with no hump, joined the two ends, or a few rounds had run. The lowest hops found are given, with each sort of end in turn. Rates are from harmonic transition-state theory with quantum modes and no thermal expansion, times Skodje and Truhlar's tunnelling factor for a parabolic barrier. A prefactor is one saddle's rate divided by exp(−barrier/kT), so it includes the zero-point energy, which the barrier leaves out. Every method's rate has r²SCAN's prefactor, in which any other mode within 15 cm⁻¹ of zero counts as 15. The modes are the whole cell's, at the lower cutoff. Structures and charges are r²SCAN's. A way that was still unjoined after a few rounds of NEBs was dropped, unless those put it under every joined hop, in which case more were run. In, Ga and Zn count as bonded to O, F or N within 2.65, 2.35 and 2.5 Å, and to Cl within 0.35 more. Two anions are bonded within 2.1 Å, or 2.3 with Cl. A metal's count of O leaves out an added O₂. Its bond to O is broken or made if it passes that length by 0.15 Å on both sides.", "film's_making": "The film is modelled by 7 cubic, periodic and stoichiometric cells of 153 atoms, with no surface and no hydrogen of their own. A learned potential cooled each from a melt, at 30 K/ps from 1,900 to 700 K, at no pressure. Most compositions were cooled more slowly, but those like this one then tend to crystallise. 3 more of this film's cells were dropped for beginning to crystallise. r²SCAN relaxed the cells to zero pressure, though a cube keeps a shear stress of about 1 GPa, and aged them: it put a vacancy (neutral, and +2) or a proton at each O, or a hydride beside each metal atom, relaxed, undid that and relaxed again, and kept any form that was over 0.04 eV lower with no O–O or metal–metal bond. A wider search can still find lower ones. A sputtered or ALD film isn't made so, and its structure may differ.", "known_errors": "At 14 sites of seven such defects in two compositions, r²SCAN's search was repeated with about twice the starts and paths. Two, of F and Cl in an O's place, found lower starts and hadn't ended. Of the others' 14 lowest barriers, eight stayed within 0.05 eV, and six fell, by 3 to 23%, so a lower hop is often missed. Converged again in cells four times as large, in r²SCAN at the lower cutoff, 13 barriers moved by 0.06 eV (root mean square; 4% of their mean), and one of them by about 20%. Another, which moves 26 atoms, didn't converge there. At the same structures, 94 r²SCAN barriers, none of them O₂'s, differed in VASP by 0.05 eV (root mean square; 4% of their mean), and the oxide ion's by 9%. Against the RPA at the same structures, 131 barriers of F, Cl, N₂ and the oxide ion differed by 8% in r²SCAN, 4% in HSE06, 5% in DD-PBE0 and 14% in HISS (root mean squares, over their mean of 1.3 eV). These defects' prefactors weren't tested, and nor was the harmonic approximation.", "lab_check": "We know of no measured barrier or rate that is surely this defect's, so these values are unchecked.", "cell": {"atoms": "In18 Zn54 O81", "side_Å": 12.46, "film's_density_g/cm³": 6.03}, "site": "cell 6, site 146 (InZn3), an O that was chosen at random, apart from its cell's others", "charges": [{"charge": "+1", "start": {"it_is": "a fluoride ion", "its_anions": [{"atom": "F", "its_metals_(and_how_many_O_each_has)": "Zn at 2.09 Å (3 O), Zn at 2.23 Å (3 O), In at 2.27 Å (5 O)", "Bader_charge_e": -0.81}]}, "search": "36 relaxations at neighbouring places, 29 NEBs and 32 saddles, some of which may be the same", "hops": [{"hop": "F moves to another place", "its_move_Å": 2.0, "its_metals": {"kept": "Zn", "lost": "InZn", "gained": "InZn"}, "from_its_site_at_the_start_and_the_end_Å": [1.5, 3.2], "an_O_ends_within_1_Å_of_where_it_was": false, "saddles_on_the_way": 2, "at_the_highest": "a rearrangement on the way", "film's_change": {"furthest_move": "F by 2.00 Å", "move_over_0.5_Å": "1 F and 3 O", "bonds_broken": "2 In–O and 3 Zn–O", "bonds_made": "1 In–O and 3 Zn–O"}, "saddle": {"its_unstable_mode_moves_most": "O", "its_anions": [{"atom": "F", "its_metals_(and_how_many_O_each_has)": "Zn at 2.06 Å (4 O), Zn at 2.12 Å (3 O), In at 2.24 Å (5 O)", "Bader_charge_e": -0.79}], "moving_O's_metals": "Zn at 1.87 Å (4 O), Zn at 1.88 Å (4 O), Zn at 1.90 Å (3 O)", "atoms_within_3.5_Å_of_the_moving_O_xyz": "O 0.00 0.00 0.00; Zn -0.73 -1.14 -1.29; Zn 1.42 1.05 -0.67; Zn -0.49 0.78 1.66; F 1.13 -0.48 2.20; Zn -1.46 1.91 -1.09; In 1.10 -2.41 1.06; O -2.32 0.12 -1.66; O 0.42 2.76 -0.89; O 0.24 -2.88 -0.81; O -2.10 0.24 2.59; O -0.16 2.58 2.17; O 1.85 1.01 -2.64; O -1.18 -2.81 1.59; O 3.22 1.25 -0.08; O -0.48 -1.20 -3.22", "imaginary_wavenumber_cm⁻¹": 134}, "end": {"it_is": "a fluoride ion", "its_anions": [{"atom": "F", "its_metals_(and_how_many_O_each_has)": "Zn at 2.09 Å (3 O), In at 2.22 Å (5 O), Zn at 2.28 Å (4 O)", "Bader_charge_e": -0.79}]}, "end_over_the_start_eV": {"r²SCAN": -0.07, "HSE06": -0.03, "DD-PBE0": -0.03, "HISS": 0.08, "HSE06, relaxed": -0.02}, "barrier_eV": {"r²SCAN": 0.52, "HSE06": 0.57, "DD-PBE0": 0.57, "HISS": 0.68, "HSE06, relaxed": 0.58}, "barrier's_range_across_methods": {"eV": 0.15, "percent_of_their_mean": 27}, "zero-point_change_eV": -0.05, "rates": {"100 °C": {"prefactor_THz": 19.0, "log10_of_the_rate_per_second": {"r²SCAN": 6.2, "HSE06": 5.6, "DD-PBE0": 5.5, "HISS": 4.1, "HSE06, relaxed": 5.5}, "range_in_decades": 2.1}, "250 °C": {"prefactor_THz": 16.0, "log10_of_the_rate_per_second": {"r²SCAN": 8.2, "HSE06": 7.7, "DD-PBE0": 7.7, "HISS": 6.7, "HSE06, relaxed": 7.6}, "range_in_decades": 1.5}, "400 °C": {"prefactor_THz": 15.0, "log10_of_the_rate_per_second": {"r²SCAN": 9.3, "HSE06": 8.9, "DD-PBE0": 8.9, "HISS": 8.1, "HSE06, relaxed": 8.8}, "range_in_decades": 1.2}}}], "barriers_of_the_other_hops_that_were_found,_in_r²SCAN_at_the_lower_cutoff_eV": [0.68, 1.68, 1.71, 1.92, 2.16, 2.53, 3.13], "notes": ["While its hops were searched, it settled 0.18 eV under the first search's lowest form, in r²SCAN, and they start from there.", "r²SCAN's search also met a minimum 0.12 eV under the start, with the defect 3.8 Å away and 3 of the atoms moved by over 0.5 Å."]}], "note_on_the_runs": "A run of rough relaxations has up to four, with the time of all and the steps of the longest.", "run_times": ["rough r²SCAN relaxations of a search, in our DFT code, 10 runs (153 atoms): 213 to 1,111 s each on 4 vCPUs (AMD EPYC, AMD EPYC 9755, Intel Xeon).", "rough r²SCAN bands, with their saddles and descents, in our DFT code, 29 runs (153 atoms): 202 to 4,335 s each on 4 vCPUs (AMD EPYC, AMD EPYC 9755, Intel Xeon).", "r²SCAN saddle search and single point, in our DFT code (153 atoms): 264 s on 8 vCPUs (AMD EPYC 9755).", "single points in HSE06, DD-PBE0, HISS, with the search for lower states, in our DFT code, 2 runs (153 atoms): 36 to 54 s each on one H100.", "HSE06 saddle search and single point, in our DFT code (153 atoms): 27 s on one H100.", "r²SCAN relaxation and single point, in our DFT code (153 atoms): 181 s on 8 vCPUs (Intel Xeon).", "HSE06 relaxation and single point, in our DFT code (153 atoms): 20 s on one H100.", "the whole cell's rough r²SCAN force constants, by finite differences, in our DFT code, 2 runs (153 atoms): 156 to 167 s each on one H100."]}